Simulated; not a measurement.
{"formula": "MnP3", "space_group": "Pnma", "property": "Bader charges", "method": {"name": "r²SCAN, with Bader's analysis of the density", "program": "our DFT code", "known_error": "In our tests on over 100 crystals, our DFT code's and VASP's mean charges of an element differed by 0.01 e in the median, and by about 0.3 e at most, in perchlorates, where our DFT code's match a calculation with all the electrons."}, "notes": ["Sites are numbered by element in the order of the structure's list, and are given only where an element's atoms differ by 0.05 e or more.", "A Bader charge is not an oxidation state: in a salt it's usually smaller, and in an alloy it also counts how the atoms share the space.", "Our own script averages the atoms' charges, and gives any maximum of the density on a bond between two like atoms of a non-metal or metalloid to those atoms.", "Electrons between the atoms, as in an electride, count as an atom's unless the density has a maximum there.", "The remaining notes are on the crystal's structure and ground state.", "r²SCAN can give a metal moments that are too large, or that the real one lacks, and can choose the wrong order."], "caution": "The crystal's structure or ground state is in some doubt; see the notes after the results.", "values": {"mean_charges_e": {"Mn": 0.72, "P": -0.24}, "charges_of_unlike_sites_e": {"P1": -0.13, "P2": -0.36, "P3": -0.23}, "mean_basin_volumes_Å3": {"Mn": 9.9, "P": 16.3}}, "structure": {"cell": {"a": 14.924, "b": 3.228, "c": 4.881}, "sites": [["Mn", "4c", 0.1516, 0.25, 0.1592], ["P", "4c", 0.0145, 0.25, 0.348], ["P", "4c", 0.2946, 0.25, 0.9728], ["P", "4c", 0.3799, 0.25, 0.3457]], "relaxed_in": "r²SCAN", "starting_structure": "a guess, made by putting other elements into another crystal's structure, and relaxing or resizing it with learned potentials"}, "ground_state": {"method": "r²SCAN", "program": "our DFT code", "energy_above_hull_meV_per_atom": 34, "magnetic_order": "antiferromagnetic"}, "notes_on_the_results": {"notes": ["The remaining notes are on the crystal's structure and ground state.", "Learned potentials relaxed some other structures of this formula and put them higher, and DFT didn't calculate them, so one may still be lower."]}, "run_times": {"this_property": ["Our DFT code, r²SCAN single point with Bader charges (16 atoms, 390 k-points, spin-polarised): 56 s on 16 vCPUs (AMD EPYC)."]}}